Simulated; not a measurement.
{"series": "Adsorption of compounds of Hf on a free monolayer of MoS₂, beyond DFT", "what_changes": "the ligands", "about": "These values are gathered from the members' own records, and the series may have further members that aren't given here. A pair of members is compared in the methods that have both. The methods disagree on it if two put it in opposite orders, each by more than any stated margin, and it's otherwise too close to tell if one is within that margin. Signs are counted likewise. A percentage is null where the mean size is within the margin. Agreement between methods doesn't show that they're right.", "quantities": [{"quantity": "adsorption energy, in eV", "methods_and_checks": ["Plane-wave PAW DFT, with one adsorbate in a periodic slab's cell. A learned potential proposed the poses, r²SCAN+rVV10 relaxed the best, and the other functionals took its lowest structure, which they relaxed again on metals and left as it was elsewhere, so another form may be lower in them. Each value is for the lowest structure found in which the adsorbate stays whole, counted from the clean slab and the free adsorbate, and is negative for binding. A member that reacted in every start, or in effect in its lowest structure, is missing. Reactions weren't searched for and no barrier was calculated, so a member with no remark on a lower product may be only metastable too. Members can also differ in their cell, as each one's coverage shows, and unlike surfaces in their slab's thickness and in how fully they're ended. The methods beyond DFT are single points on r²SCAN+rVV10's structures. The RPA takes the whole slab and PBEsol's orbitals, and rSE adds renormalised single excitations. A CCSD(T)-corrected value is RPA+rSE's on the slab, or failing that r²SCAN+rVV10's, plus CCSD(T)'s difference from it on a capped cluster."], "members": [{"member": "HfCl4", "note": "0.7 per nm²; no bond to the surface; in r²SCAN+rVV10 its class is unchecked against measurements; in RPA+rSE its class is unchecked against measurements", "RPA+rSE": -0.46, "RPA": -0.4, "r²SCAN+rVV10": -0.44, "rev-vdW-DF2": -0.42, "RPBE-D3": -0.49, "HSE06-D3": -0.76, "ωB97M-V": -0.54}, {"member": "Hf(NMe2)4", "note": "0.7 per nm²; Hf partly bonded to the surface's S at 3.43 Å; in r²SCAN+rVV10 its class is unchecked against measurements; in RPA+rSE its class is unchecked against measurements; a value beyond DFT has a doubt", "RPA+rSE": -0.93, "RPA": -0.44, "r²SCAN+rVV10": -0.74, "rev-vdW-DF2": -0.67, "RPBE-D3": -0.76, "HSE06-D3": -1.08, "ωB97M-V": -0.86}], "agreement": {"margin": 0.05, "all methods": {"on_each_member's_sign": {"agree": 2, "disagree": 0}, "on_each_pair's_order": {"agree": 0, "disagree": 0, "too_close_to_tell": 1}}, "RPA against RPA+rSE": {"on_each_member's_sign": {"agree": 2, "disagree": 0}, "on_each_pair's_order": {"agree": 0, "disagree": 0, "too_close_to_tell": 1}, "mean_difference": 0.275, "mean_absolute_difference_as_percent_of_the_mean_size": 39.6, "mean_absolute_difference_in_changes_between_members_as_percent_of_their_mean_size": 91.5}, "r²SCAN+rVV10 against RPA+rSE": {"on_each_member's_sign": {"agree": 2, "disagree": 0}, "on_each_pair's_order": {"agree": 1, "disagree": 0}, "mean_difference": 0.105, "mean_absolute_difference_as_percent_of_the_mean_size": 15.1, "mean_absolute_difference_in_changes_between_members_as_percent_of_their_mean_size": 36.2}, "rev-vdW-DF2 against RPA+rSE": {"on_each_member's_sign": {"agree": 2, "disagree": 0}, "on_each_pair's_order": {"agree": 1, "disagree": 0}, "mean_difference": 0.15, "mean_absolute_difference_as_percent_of_the_mean_size": 21.6, "mean_absolute_difference_in_changes_between_members_as_percent_of_their_mean_size": 46.8}, "RPBE-D3 against RPA+rSE": {"on_each_member's_sign": {"agree": 2, "disagree": 0}, "on_each_pair's_order": {"agree": 1, "disagree": 0}, "mean_difference": 0.07, "mean_absolute_difference_as_percent_of_the_mean_size": 14.4, "mean_absolute_difference_in_changes_between_members_as_percent_of_their_mean_size": 42.6}, "HSE06-D3 against RPA+rSE": {"on_each_member's_sign": {"agree": 2, "disagree": 0}, "on_each_pair's_order": {"agree": 1, "disagree": 0}, "mean_difference": -0.225, "mean_absolute_difference_as_percent_of_the_mean_size": 32.4, "mean_absolute_difference_in_changes_between_members_as_percent_of_their_mean_size": 31.9}, "ωB97M-V against RPA+rSE": {"on_each_member's_sign": {"agree": 2, "disagree": 0}, "on_each_pair's_order": {"agree": 1, "disagree": 0}, "mean_difference": -0.005, "mean_absolute_difference_as_percent_of_the_mean_size": 10.8, "mean_absolute_difference_in_changes_between_members_as_percent_of_their_mean_size": 31.9}}}]}